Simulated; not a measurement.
{"series": "The Σ29 (423)[11-2] symmetric tilt boundary in CsCl type crystals", "what_changes": "the crystal", "about": "These values are gathered from the members' own records, and the series may have further members that aren't given here. A pair of members is compared in the methods that have both. The methods disagree on it if two put it in opposite orders, each by more than any stated margin, and it's otherwise too close to tell if one is within that margin. Signs are counted likewise. A percentage is null where the mean size is within the margin. Agreement between methods doesn't show that they're right.", "quantities": [{"quantity": "the boundary's energy, in J/m²", "methods_and_checks": [{"for": ["CoAl"], "about": "DFT at 0 K in the DFT code, on the lowest form that a search with potentials found, but for any that was set aside. The boundary has the crystal's own composition. The parted faces keep the boundary's repeat, with no larger reconstruction, and may keep part of the boundary. A larger repeat or a further search may find a weaker cut. Our energies of conducting compounds' boundaries have no lab check, as we found no usable measurement."}, {"for": ["IrAl", "NiAl", "RhAl", "RuAl"], "about": "DFT at 0 K in the DFT code, on the lowest form that a search with potentials found, but for any that was set aside. r²SCAN relaxed it, and PBEsol and RPBE are single points, scaled to their own bulk volumes. The boundary has the crystal's own composition. The parted faces keep the boundary's repeat, with no larger reconstruction, and may keep part of the boundary. A larger repeat or a further search may find a weaker cut. Our energies of conducting compounds' boundaries have no lab check, as we found no usable measurement."}], "members": [{"member": "CoAl"}, {"member": "IrAl", "r²SCAN": 1.568, "PBEsol": 1.499, "RPBE": 1.314}, {"member": "NiAl", "r²SCAN": 1.244, "PBEsol": 1.16, "RPBE": 1.02}, {"member": "RhAl", "r²SCAN": 1.609, "PBEsol": 1.579, "RPBE": 1.364}, {"member": "RuAl", "r²SCAN": 1.526, "PBEsol": 1.511, "RPBE": 1.352}]}, {"quantity": "the work of separation, in J/m²", "methods_and_checks": [{"for": ["CoAl"], "about": "DFT at 0 K in the DFT code, on the lowest form that a search with potentials found, but for any that was set aside. The boundary has the crystal's own composition. The parted faces keep the boundary's repeat, with no larger reconstruction, and may keep part of the boundary. A larger repeat or a further search may find a weaker cut. Our energies of conducting compounds' boundaries have no lab check, as we found no usable measurement."}, {"for": ["IrAl", "NiAl", "RhAl", "RuAl"], "about": "DFT at 0 K in the DFT code, on the lowest form that a search with potentials found, but for any that was set aside. r²SCAN relaxed it, and PBEsol and RPBE are single points, scaled to their own bulk volumes. The boundary has the crystal's own composition. The parted faces keep the boundary's repeat, with no larger reconstruction, and may keep part of the boundary. A larger repeat or a further search may find a weaker cut. Our energies of conducting compounds' boundaries have no lab check, as we found no usable measurement."}], "members": [{"member": "CoAl"}, {"member": "IrAl", "r²SCAN": 3.37, "PBEsol": 3.58, "RPBE": 2.77}, {"member": "NiAl", "r²SCAN": 3.08, "PBEsol": 3.23, "RPBE": 2.5}, {"member": "RhAl", "r²SCAN": 3.1, "PBEsol": 3.28, "RPBE": 2.5}, {"member": "RuAl", "r²SCAN": 4.03, "PBEsol": 4.36, "RPBE": 3.45}]}, {"quantity": "the excess volume, in Å³/Å²", "methods_and_checks": [{"for": ["CoAl"], "about": "DFT at 0 K in the DFT code, on the lowest form that a search with potentials found, but for any that was set aside. The boundary has the crystal's own composition. The parted faces keep the boundary's repeat, with no larger reconstruction, and may keep part of the boundary. A larger repeat or a further search may find a weaker cut. Our energies of conducting compounds' boundaries have no lab check, as we found no usable measurement."}, {"for": ["IrAl", "NiAl", "RhAl", "RuAl"], "about": "DFT at 0 K in the DFT code, on the lowest form that a search with potentials found, but for any that was set aside. r²SCAN relaxed it, and PBEsol and RPBE are single points, scaled to their own bulk volumes. The boundary has the crystal's own composition. The parted faces keep the boundary's repeat, with no larger reconstruction, and may keep part of the boundary. A larger repeat or a further search may find a weaker cut. Our energies of conducting compounds' boundaries have no lab check, as we found no usable measurement."}], "members": [{"member": "CoAl"}, {"member": "IrAl", "r²SCAN": 0.46}, {"member": "NiAl", "r²SCAN": 0.31}, {"member": "RhAl", "r²SCAN": 0.4}, {"member": "RuAl", "r²SCAN": 0.27}]}]}